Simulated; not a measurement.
{"property": "local vibrational modes of a defect", "host": "β-Ga₂O₃", "formula": "Ga2O3", "defect": "Li on a site of Ga paired with S on a site of O", "symbol": "Li_Ga–S_O", "charge": "+2", "space_group_of_the_host": "C2/m", "series": ["Local modes of S on a site of O paired with another defect, in β-Ga₂O₃", "Local modes of Li_Ga–S_O in β-Ga₂O₃, by charge", "Local modes of Li_Ga–S_O(+2) across hosts"], "method": "Every value is calculated by DFT, and not measured, in the plane-wave PAW program VASP 6.6.1, and is in the meta-GGA r²SCAN unless it's under another method's name. The cell has 80 sites, on the lattice of r²SCAN in our DFT code, with one mean-value k-point, a cutoff of 500 eV and the PAW files Ga_d_GW, Li_sv_GW, O_GW_new and S_GW. Its charge has a uniform background, and its forces no correction for that. Each run began with a rough one in PBEsol, from neutral atoms, whose mismatch in charge can set off a BRMIX warning there. The form and spin that it starts from were the lowest at this charge in HSE06, in a search of many sites, shapes and spins in our DFT code, on an earlier build, in which this charge is stable for some Fermi levels. That leaves out states whose carrier spreads into the host's bands. Such a search misses a lower form in about 4% of cases. r²SCAN relaxed that start, and moved each light atom (S#2 and Li#1) by ±0.02 Å along three axes. The other force constants began as the perfect supercell's in r²SCAN, with guessed springs for new bonds. Those that a local mode needs were then calculated, by further moves along it, until at least 95% of it lay along calculated moves. That analysis is by our own code. To compare methods, the screened hybrid HSE06 and the GGAs PBEsol and RPBE were each set to relax the defect in that cell, and to move it there along the highest of those modes, up to three (only the highest of a degenerate set), allowing for a small change in their shape. All keep that one lattice. Each method's own would change its values. There is no dispersion term, spin–orbit coupling, temperature or zero-point expansion of the lattice.", "lab_check": "For modes of heavier atoms, r²SCAN passed a check against 45 measured lines in semiconductors, with none in an oxide. It found no mode for one. Its harmonic values of the rest were 2.0% off on average and 9% at worst, and its changes between defects in one host were 8% off, with the right sign in 269 of the 270 that were over 3%. HSE06 was about 2% off, and PBEsol and RPBE 3 to 4% too low. Over both H and heavier atoms, 45 isotope shifts were 4.6% off. Most of the measured lines were read in abstracts, reviews and tables, and no mode in a gap of the host's bands was among them.", "known_error": "In 95 defects in oxides, nitrides and other crystals with wide gaps, a cell of about twice this size changed local modes by 0.5% on average and 2.6% at most, but for one that relaxed otherwise. A 2×2×2 k-mesh changed those of about 120 defects by 0.2% on average and 3% at most. Harder PAW files at 950 eV changed 115 defects' modes by 0.5% on average and 7% at most. Moving every atom changed three defects' by at most 0.2%. A mode near a band's edge can count as local in one cell and not in another, and one can be missed if it's weakly localised, above all in a gap, or if it lies mostly on a displaced neighbour. Under 1,000 cm⁻¹ HSE06's values, which come from its forces, are now and then rough. ", "definitions": "A local mode here lies outside the perfect crystal's phonon bands (over 1% above their top, or in a gap and 2.5% clear of them), and has at least 30% of its kinetic energy on the light atoms and their neighbours. The defect's other atoms may have modes of their own, which are given apart, and only where they were calculated and lie over 2% above the bands. The point group is that of the atoms within about 3 Å of the defect, to 0.05 Å. Modes that it makes degenerate are given as one, at their mean, since the cell's shape and its k-points can split them, and can lower the point group too. Wavenumbers are harmonic unless they're called anharmonic, and are for each element's commonest isotope. Whether a mode shows in infrared absorption or Raman scattering isn't calculated. A light atom's force constants and own wavenumbers are with every other atom held, along its three principal axes, and aren't lines of a spectrum. Its quartiles are those of the wavenumbers among which its kinetic energy along that axis is shared once all atoms move. Inside the host's bands these are rough, since they rest mostly on the perfect crystal's force constants, and are no sharp lines. A small v is a vacancy.", "structure_in_r²SCAN": {"shape": "One Li lies between the sites, with 4 O at 1.78 to 2.07 Å, 1 S at 2.29 Å and 2 Ga at 2.55 to 2.56 Å. One S lies between the sites, with 2 O at 1.59 Å, 1 Li at 2.29 Å and 1 Ga at 2.39 Å. A 6-fold site of Ga is empty, 1.22 Å from the Li and 1.11 Å from the S. A 4-fold site of O is empty, 2.69 Å from the Li and 1.50 Å from the S. The two empty sites are 2.01 Å apart. Those two atoms are 2.29 Å apart.", "point_group": "C1, but within 0.15 Å of Cs", "atoms_Å": {"Li#1": "0.000 0.000 0.000", "S#2": "1.784 0.000 -1.432", "O#3": "1.413 1.318 -2.243", "O#4": "1.410 -1.328 -2.229", "O#5": "-1.083 0.023 -1.409", "O#6": "0.646 1.682 0.608", "O#7": "0.667 -1.682 0.591", "O#8": "-1.552 -0.018 1.365", "Ga#9": "4.149 -0.030 -1.739", "Ga#10": "-0.740 1.573 1.869", "Ga#11": "-0.725 -1.615 1.844"}, "largest_force_left_eV/Å": 0.008}, "electrons_in_r²SCAN": {"net_spin_μB": 0, "least_gap_within_one_spin_at_the_k_point_eV": 3.03, "energies_of_other_net_spins_above_it_unrelaxed_eV": {"2 μB": 3.04}}, "top_of_the_host's_phonon_bands_in_r²SCAN": "809 cm⁻¹, from the force constants of a perfect cell of 170 sites. Those lack the long-range field of the longest longitudinal optical waves, which may lie higher, or in a gap. Without that field a gap among the optical bands can also close, and a mode in it then isn't listed.", "local_modes": [{"r²SCAN_wavenumber_cm⁻¹": 892, "degeneracy": 1, "lies": "10% above the host's phonon bands", "shares_of_its_kinetic_energy": {"O#4": 0.36, "O#3": 0.3, "S#2": 0.24}, "moves_for_a_longest_of_1": {"Li#1": "0.16 0.01 0.04", "S#2": "0.25 0.03 0.52", "O#3": "-0.30 0.53 -0.69", "O#4": "-0.33 -0.59 -0.74", "O#5": "-0.03 -0.01 -0.04", "O#6": "-0.05 0.01 0.02", "O#7": "-0.05 -0.02 0.01"}, "changes_of_bonds_with_those_moves": {"S#2–O#3": 1.17, "S#2–O#4": 1.28, "Li#1–S#2": -0.23, "S#2–Ga#9": -0.22, "Li#1–O#5": 0.18, "Li#1–O#8": 0.11}, "isotopes_in_r²SCAN": [{"change": "³⁴S in place of ³²S at S#2", "wavenumber_cm⁻¹": 886, "shift_cm⁻¹": -6.4}], "by_method_cm⁻¹": {"r²SCAN": 892, "HSE06": 934, "PBEsol": 868, "RPBE": 855}, "methods'_range_as_%_of_their_mean": 8.9}, {"r²SCAN_wavenumber_cm⁻¹": 867, "degeneracy": 1, "lies": "7% above the host's phonon bands", "motion": "S#2 moves to and fro between O#3 and O#4, lengthening one distance as it shortens the other: an asymmetric stretch.", "shares_of_its_kinetic_energy": {"S#2": 0.31, "O#3": 0.3, "O#4": 0.25}, "moves_for_a_longest_of_1": {"Li#1": "0.01 -0.14 -0.01", "S#2": "0.01 -0.71 0.03", "O#3": "-0.27 0.72 -0.64", "O#4": "0.25 0.66 0.57", "O#5": "0.00 0.17 0.00", "O#6": "0.01 0.04 -0.05", "O#7": "-0.02 0.03 0.06"}, "changes_of_bonds_with_those_moves": {"S#2–O#3": 1.59, "S#2–O#4": -1.47, "Li#1–O#6": 0.15, "Li#1–O#7": -0.15, "Li#1–Ga#10": 0.1}, "isotopes_in_r²SCAN": [{"change": "³⁴S in place of ³²S at S#2", "wavenumber_cm⁻¹": 859, "shift_cm⁻¹": -7.8}], "by_method_cm⁻¹": {"r²SCAN": 867, "HSE06": 913, "PBEsol": 848, "RPBE": 833}, "methods'_range_as_%_of_their_mean": 9.3}], "light_atoms_in_r²SCAN": [{"atom": "S#2", "neighbours_Å": {"O#3": 1.591, "O#4": 1.593, "Li#1": 2.287, "Ga#9": 2.386}, "principal_axes": [{"axis": "0.01 -1.00 0.04", "force_constant_eV/Å²": 36.5, "own_wavenumber_cm⁻¹": 558, "quartiles_cm⁻¹": [200, 310, 870]}, {"axis": "0.36 0.04 0.93", "force_constant_eV/Å²": 34.0, "own_wavenumber_cm⁻¹": 538, "quartiles_cm⁻¹": [300, 370, 780]}, {"axis": "0.93 0.00 -0.36", "force_constant_eV/Å²": 13.8, "own_wavenumber_cm⁻¹": 342, "quartiles_cm⁻¹": [260, 340, 370]}]}, {"atom": "Li#1", "neighbours_Å": {"O#5": 1.777, "O#6": 1.901, "O#7": 1.903, "O#8": 2.067, "S#2": 2.287, "Ga#10": 2.553, "Ga#11": 2.556}, "principal_axes": [{"axis": "0.40 -0.02 0.91", "force_constant_eV/Å²": 10.1, "own_wavenumber_cm⁻¹": 625, "quartiles_cm⁻¹": [550, 650, 740]}, {"axis": "0.02 1.00 0.01", "force_constant_eV/Å²": 7.58, "own_wavenumber_cm⁻¹": 542, "quartiles_cm⁻¹": [530, 570, 590]}, {"axis": "0.91 -0.01 -0.40", "force_constant_eV/Å²": 5.65, "own_wavenumber_cm⁻¹": 468, "quartiles_cm⁻¹": [410, 500, 510]}]}], "bonds_by_method_Å": {"mean from S#2 to O#3 and O#4": {"r²SCAN": 1.592, "HSE06": 1.578, "PBEsol": 1.599, "RPBE": 1.608}, "Li#1–O#5": {"r²SCAN": 1.777, "HSE06": 1.775, "PBEsol": 1.776, "RPBE": 1.774}}, "host_crystal": {"primitive_cell_Å": ["0.0000 3.0398 0.0000", "-1.3888 0.0000 5.6410", "6.1283 -1.5199 0.0022"], "supercell_matrices": {"80 sites": [[-1, 1, -1], [2, 0, -1], [-3, -1, -1]]}}, "run_times": ["r²SCAN relaxation, force constants and local modes, in VASP, in the small cell (80 atoms): 2,124 s on 16 vCPUs (AMD EPYC).", "HSE06 relaxation and displacements, in VASP, in the small cell (80 atoms): 3,462 s on 32 vCPUs (Intel Xeon).", "PBEsol relaxation and displacements, in VASP, in the small cell (80 atoms): 517 s on 16 vCPUs (Intel Xeon).", "RPBE relaxation and displacements, in VASP, in the small cell (80 atoms): 495 s on 16 vCPUs (Intel Xeon).", "r²SCAN single point at another spin, in VASP, in the small cell (80 atoms): 280 s on 16 vCPUs (Intel Xeon)."]}